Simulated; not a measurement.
{"formula": "Ba5BiP2", "space_group": "I4/mcm", "property": "band gap", "method": {"name": "HSE06, without phonons or spin–orbit coupling", "program": "dft", "known_error": "We have no test on such magnets, and in our tests on 44 magnetic insulators of 3d metals HSE06 missed the measured gap by 0.7 eV on average."}, "notes": ["The least direct gap is taken within one spin.", "Spin–orbit coupling, which is left out, may narrow or close this gap.", "In our tests on 266 insulators with bismuth, it took 0.45 eV off the gap in the median, and up to 1.7.", "HSE06's band edges were sought on its k-mesh, at points where the ground state's bands lie at or near their edges, and where its own levels pointed to a narrower gap. So a place that symmetry doesn't fix is usually taken from those bands, and is only rough.", "HSE06 with spin–orbit coupling isn't set up here for magnets.", "Coordinates of k are in the reciprocal axes of the conventional cell."], "caution": "The crystal's structure or ground state is in some doubt; see the notes after the results.", "structure": {"cell": {"a": 8.902, "c": 15.401}, "sites": [["Ba", "4c", 0, 0, 0], ["Ba", "16l", 0.1506, 0.6506, 0.1313], ["Bi", "4a", 0, 0, 0.25], ["P", "8h", 0.3428, 0.8428, 0]], "relaxed_in": "r²SCAN+rVV10", "starting_structure": "a guess, made by putting other elements into another crystal's structure, and relaxing or resizing it with learned potentials"}, "values": {"band_gap_eV": 0.07, "gap_type": "indirect", "valence_top_at": "near k = (0.5, 0, 0)", "conduction_bottom_at": "near k = (0.45, 0.45, 0.01)", "least_direct_gap_eV": 0.23, "least_direct_gap_at": "near k = (0.43, 0.43, 0.02)", "band_gap_with_spin_orbit_eV": null}, "ground_state": {"method": "r²SCAN+rVV10", "program": "dft", "energy_above_hull_meV_per_atom": 0, "band_gap_eV": 0.0, "band_gap_with_spin_orbit_eV": 0.0, "magnetic_order": "ferromagnetic", "kind_of_order_is_decided_in_this_method": false}, "notes_on_the_results": {"notes": ["Both edges belong to the majority spin.", "The remaining notes are on the crystal's structure and ground state.", "The magnetic order is undecided, since a rougher run with opposed spins, which are slight within the atomic spheres, ended near or below parallel spins and wasn't followed up. DFT often gives a metal weak moments that the real one lacks, so this one's may not be real.", "The ground state's bands, in r²SCAN+rVV10, touch or overlap only slightly, and that functional can close a real gap."]}, "run_times": {"this_property": ["HSE06 single point with band energies, 3 runs (16 atoms, 3×3×3 k-mesh, spin-polarised): from 73 s (bands at 7 k-points) to 87 s (bands at 9 k-points) on 16 vCPUs (AMD EPYC), summing to 4.0 min."]}}